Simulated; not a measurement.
{"series": "Zn clusters on Co(0001)", "what_changes": "the number of atoms", "about": "These values are gathered from the members' own records, and the series may have further members that aren't given here. A pair of members is compared in the methods that have both. The methods disagree on it if two put it in opposite orders, each by more than any stated margin, and it's otherwise too close to tell if one is within that margin. Signs are counted likewise. A percentage is null where the mean size is within the margin. Agreement between methods doesn't show that they're right.", "quantities": [{"quantity": "heaped less flat, for the whole cluster (positive if flat is lower), in eV", "methods_and_checks": ["Slab DFT in our DFT code, on the lowest flat and heaped clusters that a search with learned potentials and DFT found. Each semilocal method relaxed those, and any hybrid's or VASP's values are single points. A positive binding is a gain. One that breaks or much stretches a bond of the slab counts as reacted, and is used only where no other was found, or where most clusters react. A cluster is heaped if an atom sits on top of others, or stands over 1.2 Å above one and clearly further from the slab, so an upright one counts. Any other is called flat, and can be tilted, puckered or even three-dimensional. Either may be a saddle. This method missed our own marks against measurements. In r²SCAN+rVV10, dimers' binding on metals had a median error of 47% (0.09 eV; always guessing the measured median gives 34%), too strong in 6 of 14, with the right sign in 10 of 11 changes over 0.1 eV. Lone atoms' binding, nearly all on metals, had a median error of 26% (0.53 eV; always guessing the measured median gives 15%), too strong in 21 of 26, with the right sign in 48 of 62 changes over 0.1 eV. Whether the flat cluster of six is the lower gave the observed wetting in 50 of 59 pairs, and wrongly said 'wets' in 9 and 'does not wet' in 0, while guessing that metals alone are wetted gets 50. No nitride, silica or passivated face was among these. The search can miss a form's lowest cluster, and the slab, its mesh or a sheet's cell can be too small. A search of twice the effort from another seed, on 25 random pairs whose surface mostly stays intact, ended over 0.1 eV lower for 8 of 129 structures and as much higher for 1 (by at most 1.2 eV, or 11% of that one's binding against free atoms). It found 6 forms that the first hadn't, and missed 3. With a denser mesh (and a metal one layer thicker) or a wider sheet, the binding per atom of 12 clusters of four against free atoms moved by at most 0.09 eV (2%). Heaped less flat moved by at most 0.11 eV (10% of its mean size), but for one case whose new search missed the lowest heap, by 2.0 eV."], "members": [{"member": "2 atoms", "RPBE": 0.64, "r²SCAN+rVV10": 1.1}, {"member": "4 atoms", "note": "Its own record lists doubts.", "RPBE": 0.46}, {"member": "5 atoms", "note": "Its own record lists doubts.", "RPBE": 0.25, "r²SCAN+rVV10": 0.38}, {"member": "6 atoms", "note": "Its own record lists doubts.", "RPBE": 0.2, "r²SCAN+rVV10": 0.2}], "agreement": {"margin": 0.05, "r²SCAN+rVV10 against RPBE": {"on_each_member's_sign": {"agree": 3, "disagree": 0}, "on_each_pair's_order": {"agree": 2, "disagree": 0, "too_close_to_tell": 1}, "mean_difference": 0.197, "mean_absolute_difference_as_percent_of_the_mean_size": 54.1, "mean_absolute_difference_in_changes_between_members_as_percent_of_their_mean_size": 104.5}}}, {"quantity": "binding of the last atom, against a lone adatom, in eV", "methods_and_checks": ["Slab DFT in our DFT code, on the lowest flat and heaped clusters that a search with learned potentials and DFT found. Each semilocal method relaxed those, and any hybrid's or VASP's values are single points. A positive binding is a gain. One that breaks or much stretches a bond of the slab counts as reacted, and is used only where no other was found, or where most clusters react. A cluster is heaped if an atom sits on top of others, or stands over 1.2 Å above one and clearly further from the slab, so an upright one counts. Any other is called flat, and can be tilted, puckered or even three-dimensional. Either may be a saddle. This method missed our own marks against measurements. In r²SCAN+rVV10, dimers' binding on metals had a median error of 47% (0.09 eV; always guessing the measured median gives 34%), too strong in 6 of 14, with the right sign in 10 of 11 changes over 0.1 eV. Lone atoms' binding, nearly all on metals, had a median error of 26% (0.53 eV; always guessing the measured median gives 15%), too strong in 21 of 26, with the right sign in 48 of 62 changes over 0.1 eV. Whether the flat cluster of six is the lower gave the observed wetting in 50 of 59 pairs, and wrongly said 'wets' in 9 and 'does not wet' in 0, while guessing that metals alone are wetted gets 50. No nitride, silica or passivated face was among these. The search can miss a form's lowest cluster, and the slab, its mesh or a sheet's cell can be too small. A search of twice the effort from another seed, on 25 random pairs whose surface mostly stays intact, ended over 0.1 eV lower for 8 of 129 structures and as much higher for 1 (by at most 1.2 eV, or 11% of that one's binding against free atoms). It found 6 forms that the first hadn't, and missed 3. With a denser mesh (and a metal one layer thicker) or a wider sheet, the binding per atom of 12 clusters of four against free atoms moved by at most 0.09 eV (2%). Heaped less flat moved by at most 0.11 eV (10% of its mean size), but for one case whose new search missed the lowest heap, by 2.0 eV."], "members": [{"member": "2 atoms", "RPBE": 0.03, "r²SCAN+rVV10": -0.02}, {"member": "3 atoms", "note": "Its heaped form is an upright chain, and not a compact mound. Its own record lists doubts.", "RPBE": 0.12, "r²SCAN+rVV10": 0.13}, {"member": "4 atoms", "note": "Its own record lists doubts.", "RPBE": 0.14, "r²SCAN+rVV10": 0.14}, {"member": "5 atoms", "note": "Its own record lists doubts.", "RPBE": 0.17, "r²SCAN+rVV10": 0.34}, {"member": "6 atoms", "note": "Its own record lists doubts.", "RPBE": 0.23, "r²SCAN+rVV10": 0.3}], "agreement": {"margin": 0.05, "r²SCAN+rVV10 against RPBE": {"on_each_member's_sign": {"agree": 4, "disagree": 0, "too_close_to_tell": 1}, "on_each_pair's_order": {"agree": 6, "disagree": 0, "too_close_to_tell": 4}, "mean_difference": 0.04, "mean_absolute_difference_as_percent_of_the_mean_size": 43.5, "mean_absolute_difference_in_changes_between_members_as_percent_of_their_mean_size": 113.3}}}, {"quantity": "energy per atom over the bulk metal, in eV", "methods_and_checks": ["Slab DFT in our DFT code, on the lowest flat and heaped clusters that a search with learned potentials and DFT found. Each semilocal method relaxed those, and any hybrid's or VASP's values are single points. A positive binding is a gain. One that breaks or much stretches a bond of the slab counts as reacted, and is used only where no other was found, or where most clusters react. A cluster is heaped if an atom sits on top of others, or stands over 1.2 Å above one and clearly further from the slab, so an upright one counts. Any other is called flat, and can be tilted, puckered or even three-dimensional. Either may be a saddle. This method missed our own marks against measurements. In r²SCAN+rVV10, dimers' binding on metals had a median error of 47% (0.09 eV; always guessing the measured median gives 34%), too strong in 6 of 14, with the right sign in 10 of 11 changes over 0.1 eV. Lone atoms' binding, nearly all on metals, had a median error of 26% (0.53 eV; always guessing the measured median gives 15%), too strong in 21 of 26, with the right sign in 48 of 62 changes over 0.1 eV. Whether the flat cluster of six is the lower gave the observed wetting in 50 of 59 pairs, and wrongly said 'wets' in 9 and 'does not wet' in 0, while guessing that metals alone are wetted gets 50. No nitride, silica or passivated face was among these. The search can miss a form's lowest cluster, and the slab, its mesh or a sheet's cell can be too small. A search of twice the effort from another seed, on 25 random pairs whose surface mostly stays intact, ended over 0.1 eV lower for 8 of 129 structures and as much higher for 1 (by at most 1.2 eV, or 11% of that one's binding against free atoms). It found 6 forms that the first hadn't, and missed 3. With a denser mesh (and a metal one layer thicker) or a wider sheet, the binding per atom of 12 clusters of four against free atoms moved by at most 0.09 eV (2%). Heaped less flat moved by at most 0.11 eV (10% of its mean size), but for one case whose new search missed the lowest heap, by 2.0 eV."], "members": [{"member": "2 atoms", "RPBE": -0.19, "r²SCAN+rVV10": -0.07}, {"member": "3 atoms", "note": "Its heaped form is an upright chain, and not a compact mound. Its own record lists doubts.", "RPBE": -0.23, "r²SCAN+rVV10": -0.11}, {"member": "4 atoms", "note": "Its own record lists doubts.", "RPBE": -0.25, "r²SCAN+rVV10": -0.14}, {"member": "5 atoms", "note": "Its own record lists doubts.", "RPBE": -0.27, "r²SCAN+rVV10": -0.2}, {"member": "6 atoms", "note": "Its own record lists doubts.", "RPBE": -0.29, "r²SCAN+rVV10": -0.23}], "agreement": {"margin": 0.04, "r²SCAN+rVV10 against RPBE": {"on_each_member's_sign": {"agree": 5, "disagree": 0}, "on_each_pair's_order": {"agree": 4, "disagree": 0, "too_close_to_tell": 6}, "mean_difference": 0.096, "mean_absolute_difference_as_percent_of_the_mean_size": 39.0, "mean_absolute_difference_in_changes_between_members_as_percent_of_their_mean_size": 70.8}}}]}